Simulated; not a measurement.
{"series": "The (100) films of CoAl (CsCl type) with both faces ending in Al", "what_changes": "the thickness", "about": "These values are gathered from the members' own records, and the series may have further members that aren't given here. A pair of members is compared in the methods that have both. The methods disagree on it if two put it in opposite orders, each by more than any stated margin, and it's otherwise too close to tell if one is within that margin. Signs are counted likewise. A percentage is null where the mean size is within the margin. Agreement between methods doesn't show that they're right.", "quantities": [{"quantity": "the ballistic conductance per area along [010], in 1/(fΩ m²)", "methods_and_checks": ["Plane-wave DFT in VASP, for perfect, free-standing cuts through the crystal, relaxed in PBEsol in their shortest repeat, and scaled to each other method's lattice. Sizes are nominal. The ballistic conductance counts the open channels at 300 K, and isn't a resistivity. It hasn't been checked against measurements."], "members": [{"member": "0.42 nm, of Al2Co", "PBEsol": 0.969, "r²SCAN": 0.983, "RPBE": 1.01}, {"member": "0.71 nm, of Al3Co2", "PBEsol": 0.821, "r²SCAN": 0.715, "RPBE": 0.797}, {"member": "1.27 nm, of Al5Co4", "PBEsol": 0.624, "r²SCAN": 0.611, "RPBE": 0.583}, {"member": "1.84 nm, of Al7Co6", "PBEsol": 0.573, "r²SCAN": 0.508, "RPBE": 0.518}, {"member": "2.96 nm, of Al11Co10", "note": "In r²SCAN a start from larger moments didn't settle or gave no result.", "PBEsol": 0.526, "r²SCAN": 0.458, "RPBE": 0.486}], "agreement": {"margin": 0.01, "all methods": {"on_each_member's_sign": {"agree": 5, "disagree": 0}, "on_each_pair's_order": {"agree": 10, "disagree": 0}}, "r²SCAN against PBEsol": {"on_each_member's_sign": {"agree": 5, "disagree": 0}, "on_each_pair's_order": {"agree": 10, "disagree": 0}, "mean_difference": -0.0476, "mean_absolute_difference_as_percent_of_the_mean_size": 7.6, "mean_absolute_difference_in_changes_between_members_as_percent_of_their_mean_size": 26.0}, "RPBE against PBEsol": {"on_each_member's_sign": {"agree": 5, "disagree": 0}, "on_each_pair's_order": {"agree": 10, "disagree": 0}, "mean_difference": -0.0238, "mean_absolute_difference_as_percent_of_the_mean_size": 5.7, "mean_absolute_difference_in_changes_between_members_as_percent_of_their_mean_size": 18.4}}}, {"quantity": "the ballistic conductance per area along [011], in 1/(fΩ m²)", "methods_and_checks": ["Plane-wave DFT in VASP, for perfect, free-standing cuts through the crystal, relaxed in PBEsol in their shortest repeat, and scaled to each other method's lattice. Sizes are nominal. The ballistic conductance counts the open channels at 300 K, and isn't a resistivity. It hasn't been checked against measurements."], "members": [{"member": "0.42 nm, of Al2Co", "PBEsol": 0.871, "r²SCAN": 0.924, "RPBE": 0.924}, {"member": "0.71 nm, of Al3Co2", "PBEsol": 0.802, "r²SCAN": 0.703, "RPBE": 0.785}, {"member": "1.27 nm, of Al5Co4", "PBEsol": 0.603, "r²SCAN": 0.589, "RPBE": 0.563}, {"member": "1.84 nm, of Al7Co6", "PBEsol": 0.541, "r²SCAN": 0.484, "RPBE": 0.496}, {"member": "2.96 nm, of Al11Co10", "note": "In r²SCAN a start from larger moments didn't settle or gave no result.", "PBEsol": 0.481, "r²SCAN": 0.425, "RPBE": 0.445}], "agreement": {"margin": 0.01, "all methods": {"on_each_member's_sign": {"agree": 5, "disagree": 0}, "on_each_pair's_order": {"agree": 10, "disagree": 0}}, "r²SCAN against PBEsol": {"on_each_member's_sign": {"agree": 5, "disagree": 0}, "on_each_pair's_order": {"agree": 10, "disagree": 0}, "mean_difference": -0.0346, "mean_absolute_difference_as_percent_of_the_mean_size": 8.5, "mean_absolute_difference_in_changes_between_members_as_percent_of_their_mean_size": 33.3}, "RPBE against PBEsol": {"on_each_member's_sign": {"agree": 5, "disagree": 0}, "on_each_pair's_order": {"agree": 10, "disagree": 0}, "mean_difference": -0.017, "mean_absolute_difference_as_percent_of_the_mean_size": 5.8, "mean_absolute_difference_in_changes_between_members_as_percent_of_their_mean_size": 21.0}}}, {"quantity": "the excess energy over the bulk and any surplus element, for the nominal surface, as a mean of both faces, in J/m²", "methods_and_checks": ["Plane-wave DFT in VASP, for perfect, free-standing cuts through the crystal, relaxed in PBEsol in their shortest repeat, and scaled to each other method's lattice. Sizes are nominal. The ballistic conductance counts the open channels at 300 K, and isn't a resistivity. It hasn't been checked against measurements."], "members": [{"member": "0.42 nm, of Al2Co", "PBEsol": 1.43, "r²SCAN": 1.31, "RPBE": 1.19}, {"member": "0.71 nm, of Al3Co2", "PBEsol": 1.48, "r²SCAN": 1.3, "RPBE": 1.21}, {"member": "1.27 nm, of Al5Co4", "PBEsol": 1.51, "r²SCAN": 1.32, "RPBE": 1.23}, {"member": "1.84 nm, of Al7Co6", "PBEsol": 1.51, "r²SCAN": 1.3, "RPBE": 1.23}, {"member": "2.96 nm, of Al11Co10", "note": "In r²SCAN a start from larger moments didn't settle or gave no result.", "PBEsol": 1.51, "r²SCAN": 1.3, "RPBE": 1.22}], "agreement": {"margin": 0.03, "all methods": {"on_each_member's_sign": {"agree": 5, "disagree": 0}, "on_each_pair's_order": {"agree": 0, "disagree": 0, "too_close_to_tell": 10}}, "r²SCAN against PBEsol": {"on_each_member's_sign": {"agree": 5, "disagree": 0}, "on_each_pair's_order": {"agree": 0, "disagree": 0, "too_close_to_tell": 10}, "mean_difference": -0.182, "mean_absolute_difference_as_percent_of_the_mean_size": 12.2, "mean_absolute_difference_in_changes_between_members_as_percent_of_their_mean_size": 110.5}, "RPBE against PBEsol": {"on_each_member's_sign": {"agree": 5, "disagree": 0}, "on_each_pair's_order": {"agree": 2, "disagree": 0, "too_close_to_tell": 8}, "mean_difference": -0.272, "mean_absolute_difference_as_percent_of_the_mean_size": 18.3, "mean_absolute_difference_in_changes_between_members_as_percent_of_their_mean_size": 57.9}}}]}